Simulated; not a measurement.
{"series": "Pairs of Y on a site of Hf with a defect on a site of Hf in zircon-type HfSiO4, at the charge 0", "what_changes": "the partner", "about": "These values are gathered from the members' own records, and the series may have further members that aren't given here. A pair of members is compared in the methods that have both. The methods disagree on it if two put it in opposite orders, each by more than any stated margin, and it's otherwise too close to tell if one is within that margin. Signs are counted likewise. A percentage is null where the mean size is within the margin. Agreement between methods doesn't show that they're right.", "quantities": [{"quantity": "the relaxation volume, in Å³", "methods_and_checks": ["Plane-wave PAW DFT, from supercells' stresses, with each method on its own lattice. Against measurements, and as a share of their mean size, HSE06 missed the volumes of 12 dopants in Si, Ge, GaAs and diamond by 20% on average, the pressure shifts of 16 levels in Si, Ge, GaAs and InP by 19%, and the traceless dipoles of 6 defects in Si and diamond by 26%, with every clear sign right. Most of those levels' shifts are largely the band's own. No other host was checked, and so no oxide or nitride."], "members": [{"member": "La on a site of Hf", "HSE06": 27.2, "DD-r²SCAN": 27.7, "HSEsol": 25.8}, {"member": "Ti on a site of Hf", "HSE06": 2.7, "DD-r²SCAN": 3.0, "HSEsol": 2.2}, {"member": "Y on a site of Hf", "HSE06": 18.7, "DD-r²SCAN": 18.9, "HSEsol": 17.8}], "agreement": {"margin": 0.7, "all methods": {"on_each_member's_sign": {"agree": 3, "disagree": 0}, "on_each_pair's_order": {"agree": 3, "disagree": 0}}, "DD-r²SCAN against HSE06": {"on_each_member's_sign": {"agree": 3, "disagree": 0}, "on_each_pair's_order": {"agree": 3, "disagree": 0}, "mean_difference": 0.333, "mean_absolute_difference_as_percent_of_the_mean_size": 2.1, "mean_absolute_difference_in_changes_between_members_as_percent_of_their_mean_size": 1.2}, "HSEsol against HSE06": {"on_each_member's_sign": {"agree": 3, "disagree": 0}, "on_each_pair's_order": {"agree": 3, "disagree": 0}, "mean_difference": -0.933, "mean_absolute_difference_as_percent_of_the_mean_size": 5.8, "mean_absolute_difference_in_changes_between_members_as_percent_of_their_mean_size": 3.7}}}]}